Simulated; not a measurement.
{"series": "Reactions of PtF6 in the gas: exchange at Pt–F", "what_changes": "the other molecule", "about": "These values are gathered from the members' own records, and the series may have further members that aren't given here. A pair of members is compared in the methods that have both. The methods disagree on it if two put it in opposite orders, each by more than any stated margin, and it's otherwise too close to tell if one is within that margin. Signs are counted likewise. A percentage is null where the mean size is within the margin. Agreement between methods doesn't show that they're right.", "quantities": [{"quantity": "the reaction's enthalpy at 298 K, in kJ/mol", "methods_and_checks": ["Single points in def2-TZVPD in PySCF, on ωB97X-D3(BJ) structures (or in a few cases ωB97X-V's) that the learned potential OrbMol-v2 proposed, with harmonic thermal terms. Each is one reaction of free molecules in the gas, which was listed by rule, and the pair may react faster in another way. Against measurements on small molecules, ωB97M-V missed three of our five marks. Its reaction enthalpies are off by 7 kJ/mol on average (8%) in 27 cases with no transition metal, which passed, and by 20 (24%) in 14 with one, which missed. Its 16 rates of abstraction are off threefold on average, which passed. Its 12 other rates are off twentyfold, and their changes between like cases by 106%, which missed. The worst are its only two of transition metals: Ti(NMe2)4 with NH3 is ten million times too slow, for no known reason, and Fe(CO)4 with H2, which changes spin, 20,000 times too fast. Its 20 activation energies are off by 7 kJ/mol (42%), which missed. In that order CCSD(T), which lacks that Ti case, is off by 6%, 16%, elevenfold, eightfold and 21%. Four more cases have no calculated rate. Nearly all the rates are of silanes and germanes, and none is of Mo, W, Ru, Rh or Ir, nor of an exchange between centres, a silylation, an addition to an oxo or a transfer of O."], "members": [{"member": "PtF6 + (CH3)2NNH2 → Pt(CH3N(CH3)NH)F5 + HF (PtF6 as a triplet)", "note": "Its own record has doubts.", "ωB97M-V": -453.8, "PW6B95-D3(BJ)": -434.7, "PBE0-D3(BJ)": -413.1, "r²SCAN-D4": -357.1}, {"member": "PtF6 + Al(CH3)2Cl → PtClF5 + Al(CH3)2F (PtF6 as a triplet) (PtClF5 as a triplet)", "note": "Its own record has doubts.", "ωB97M-V": -102.1, "PW6B95-D3(BJ)": -108.0, "PBE0-D3(BJ)": -99.9, "r²SCAN-D4": -94.2}, {"member": "PtF6 + Al(N(CH3)2)3 → Pt(N(CH3)2)F5 + Al(N(CH3)2)2F (PtF6 as a triplet)", "note": "Its own record has doubts.", "ωB97M-V": -432.1, "PW6B95-D3(BJ)": -421.9, "PBE0-D3(BJ)": -407.1, "r²SCAN-D4": -379.1}, {"member": "PtF6 + AlCl3 → PtClF5 + AlCl2F (PtF6 as a triplet) (PtClF5 as a triplet)", "note": "Its own record has doubts.", "ωB97M-V": -102.9, "PW6B95-D3(BJ)": -108.1, "PBE0-D3(BJ)": -100.5, "r²SCAN-D4": -95.6}, {"member": "PtF6 + AlH(CH3)2 → PtHF5 + Al(CH3)2F (PtF6 as a triplet) (PtHF5 as a triplet)", "note": "Its own record has doubts.", "ωB97M-V": -306.3, "PW6B95-D3(BJ)": -297.5, "PBE0-D3(BJ)": -290.4, "r²SCAN-D4": -271.4}, {"member": "PtF6 + AlH3 → PtHF5 + AlH2F (PtF6 as a triplet) (PtHF5 as a triplet)", "note": "Its own record has doubts.", "ωB97M-V": -298.1, "PW6B95-D3(BJ)": -289.2, "PBE0-D3(BJ)": -281.9, "r²SCAN-D4": -262.9}, {"member": "PtF6 + AlI3 → PtF5I + AlFI2 (PtF6 as a triplet) (PtF5I as a triplet)", "note": "Its own record has doubts.", "ωB97M-V": -254.4, "PW6B95-D3(BJ)": -227.1, "PBE0-D3(BJ)": -210.2, "r²SCAN-D4": -184.8}, {"member": "PtF6 + BCl3 → PtClF5 + BCl2F (PtF6 as a triplet) (PtClF5 as a triplet)", "note": "Its own record has doubts.", "ωB97M-V": -140.5, "PW6B95-D3(BJ)": -145.7, "PBE0-D3(BJ)": -137.6, "r²SCAN-D4": -132.2}, {"member": "PtF6 + BH3 → PtHF5 + BH2F (PtF6 as a triplet) (PtHF5 as a triplet)", "note": "Its own record has doubts.", "ωB97M-V": -259.9, "PW6B95-D3(BJ)": -254.6, "PBE0-D3(BJ)": -248.2, "r²SCAN-D4": -224.0}, {"member": "PtF6 + CH3C(O)OH → Pt(CH3C(O)O)F5 + HF (PtF6 as a triplet) (Pt(CH3C(O)O)F5 as a triplet)", "note": "Its own record has doubts.", "ωB97M-V": -119.4, "PW6B95-D3(BJ)": -99.4, "PBE0-D3(BJ)": -90.3, "r²SCAN-D4": -47.3}, {"member": "PtF6 + CH3CH(CH3)OH → Pt(CH3CH(CH3)O)F5 + HF (PtF6 as a triplet) (Pt(CH3CH(CH3)O)F5 as a triplet)", "note": "Its own record has doubts.", "ωB97M-V": -169.6, "PW6B95-D3(BJ)": -160.4, "PBE0-D3(BJ)": -150.1, "r²SCAN-D4": -125.7}, {"member": "PtF6 + CH3CH2OH → Pt(CH3CH2O)F5 + HF (PtF6 as a triplet) (Pt(CH3CH2O)F5 as a triplet)", "note": "Its own record has doubts.", "ωB97M-V": -172.3, "PW6B95-D3(BJ)": -162.0, "PBE0-D3(BJ)": -154.6, "r²SCAN-D4": -132.0}, {"member": "PtF6 + CH3OH → Pt(CH3O)F5 + HF (PtF6 as a triplet) (Pt(CH3O)F5 as a triplet)", "note": "Its own record has doubts.", "ωB97M-V": -162.6, "PW6B95-D3(BJ)": -152.0, "PBE0-D3(BJ)": -144.6, "r²SCAN-D4": -124.3}, {"member": "PtF6 + GeH4 → PtHF5 + GeH3F (PtF6 as a triplet) (PtHF5 as a triplet)", "note": "Its own record has doubts.", "ωB97M-V": -164.4, "PW6B95-D3(BJ)": -156.0, "PBE0-D3(BJ)": -148.8, "r²SCAN-D4": -126.2}, {"member": "PtF6 + H2O2 → Pt(OOH)F5 + HF (PtF6 as a triplet) (Pt(OOH)F5 as a triplet)", "note": "Its own record has doubts.", "ωB97M-V": -193.4, "PW6B95-D3(BJ)": -177.1, "PBE0-D3(BJ)": -171.6, "r²SCAN-D4": -139.2}, {"member": "PtF6 + HBr → PtBrF5 + HF (PtF6 as a triplet) (PtBrF5 as a triplet)", "note": "Its own record has doubts.", "ωB97M-V": -141.7, "PW6B95-D3(BJ)": -129.0, "PBE0-D3(BJ)": -121.9, "r²SCAN-D4": -99.7}, {"member": "PtF6 + HCOOH → Pt(HCOO)F5 + HF (PtF6 as a triplet) (Pt(HCOO)F5 as a triplet)", "note": "Its own record has doubts.", "ωB97M-V": -99.0, "PW6B95-D3(BJ)": -83.9, "PBE0-D3(BJ)": -76.7, "r²SCAN-D4": -51.6}, {"member": "PtF6 + HCl → PtClF5 + HF (PtF6 as a triplet) (PtClF5 as a triplet)", "note": "Its own record has doubts.", "ωB97M-V": -77.5, "PW6B95-D3(BJ)": -84.1, "PBE0-D3(BJ)": -81.4, "r²SCAN-D4": -68.9}, {"member": "PtF6 + HI → PtF5I + HF (PtF6 as a triplet) (PtF5I as a triplet)", "note": "Its own record has doubts.", "ωB97M-V": -217.6, "PW6B95-D3(BJ)": -196.8, "PBE0-D3(BJ)": -187.1, "r²SCAN-D4": -146.7}, {"member": "PtF6 + HN(CH3)2 → Pt(N(CH3)2)F5 + HF (PtF6 as a triplet)", "note": "Its own record has doubts.", "ωB97M-V": -329.4, "PW6B95-D3(BJ)": -318.5, "PBE0-D3(BJ)": -307.2, "r²SCAN-D4": -272.9}, {"member": "PtF6 + N2H4 → Pt(NH2NH)F5 + HF (PtF6 as a triplet) (Pt(NH2NH)F5 as a triplet)", "note": "Its own record has doubts.", "ωB97M-V": -349.9, "PW6B95-D3(BJ)": -331.1, "PBE0-D3(BJ)": -325.1, "r²SCAN-D4": -275.1}, {"member": "PtF6 + Si2H6 → PtHF5 + SiH3SiH2F (PtF6 as a triplet) (PtHF5 as a triplet)", "note": "Its own record has doubts.", "ωB97M-V": -227.5, "PW6B95-D3(BJ)": -217.5, "PBE0-D3(BJ)": -209.6, "r²SCAN-D4": -189.0}, {"member": "PtF6 + SiCl4 → PtClF5 + SiCl3F (PtF6 as a triplet) (PtClF5 as a triplet)", "note": "Its own record has doubts.", "ωB97M-V": -130.9, "PW6B95-D3(BJ)": -135.4, "PBE0-D3(BJ)": -126.7, "r²SCAN-D4": -125.0}, {"member": "PtF6 + SiH(CH3)3 → PtHF5 + SiF(CH3)3 (PtF6 as a triplet) (PtHF5 as a triplet)", "note": "Its own record has doubts.", "ωB97M-V": -266.2, "PW6B95-D3(BJ)": -255.0, "PBE0-D3(BJ)": -247.8, "r²SCAN-D4": -229.3}, {"member": "PtF6 + SiH2Cl2 → PtClF5 + SiH2ClF (PtF6 as a triplet) (PtClF5 as a triplet)", "note": "Its own record has doubts.", "ωB97M-V": -123.5, "PW6B95-D3(BJ)": -128.4, "PBE0-D3(BJ)": -119.5, "r²SCAN-D4": -116.1}, {"member": "PtF6 + SiH2Cl2 → PtHF5 + SiHCl2F (PtF6 as a triplet) (PtHF5 as a triplet)", "note": "Its own record has doubts.", "ωB97M-V": -255.4, "PW6B95-D3(BJ)": -244.2, "PBE0-D3(BJ)": -237.1, "r²SCAN-D4": -219.6}, {"member": "PtF6 + SiH2I2 → PtF5I + SiH2FI (PtF6 as a triplet) (PtF5I as a triplet)", "note": "Its own record has doubts.", "ωB97M-V": -275.5, "PW6B95-D3(BJ)": -248.9, "PBE0-D3(BJ)": -230.3, "r²SCAN-D4": -204.6}, {"member": "PtF6 + SiH3N(CH3)2 → Pt(N(CH3)2)F5 + SiH3F (PtF6 as a triplet)", "note": "Its own record has doubts.", "ωB97M-V": -407.2, "PW6B95-D3(BJ)": -397.6, "PBE0-D3(BJ)": -379.8, "r²SCAN-D4": -354.1}, {"member": "PtF6 + TiCl4 → PtClF5 + TiCl3F (PtF6 as a triplet) (PtClF5 as a triplet)", "note": "Its own record has doubts.", "ωB97M-V": -106.5, "PW6B95-D3(BJ)": -105.5, "PBE0-D3(BJ)": -102.0, "r²SCAN-D4": -96.7}], "agreement": {"margin": 4.0, "all methods": {"on_each_member's_sign": {"agree": 29, "disagree": 0}, "on_each_pair's_order": {"agree": 369, "disagree": 16, "too_close_to_tell": 21}}, "PW6B95-D3(BJ) against ωB97M-V": {"on_each_member's_sign": {"agree": 29, "disagree": 0}, "on_each_pair's_order": {"agree": 388, "disagree": 6, "too_close_to_tell": 12}, "mean_difference": 9.31, "mean_absolute_difference_as_percent_of_the_mean_size": 5.3, "mean_absolute_difference_in_changes_between_members_as_percent_of_their_mean_size": 8.9}, "PBE0-D3(BJ) against ωB97M-V": {"on_each_member's_sign": {"agree": 29, "disagree": 0}, "on_each_pair's_order": {"agree": 385, "disagree": 8, "too_close_to_tell": 13}, "mean_difference": 18.6, "mean_absolute_difference_as_percent_of_the_mean_size": 8.6, "mean_absolute_difference_in_changes_between_members_as_percent_of_their_mean_size": 11.5}, "r²SCAN-D4 against ωB97M-V": {"on_each_member's_sign": {"agree": 29, "disagree": 0}, "on_each_pair's_order": {"agree": 370, "disagree": 16, "too_close_to_tell": 20}, "mean_difference": 41.2, "mean_absolute_difference_as_percent_of_the_mean_size": 18.8, "mean_absolute_difference_in_changes_between_members_as_percent_of_their_mean_size": 22.8}}}, {"quantity": "the enthalpy of the fastest path's highest saddle over the free reactants at 298 K, in kJ/mol", "methods_and_checks": ["Single points in def2-TZVPD in PySCF, on ωB97X-D3(BJ) structures (or in a few cases ωB97X-V's) that the learned potential OrbMol-v2 proposed, with harmonic thermal terms. Each is one reaction of free molecules in the gas, which was listed by rule, and the pair may react faster in another way. Against measurements on small molecules, ωB97M-V missed three of our five marks. Its reaction enthalpies are off by 7 kJ/mol on average (8%) in 27 cases with no transition metal, which passed, and by 20 (24%) in 14 with one, which missed. Its 16 rates of abstraction are off threefold on average, which passed. Its 12 other rates are off twentyfold, and their changes between like cases by 106%, which missed. The worst are its only two of transition metals: Ti(NMe2)4 with NH3 is ten million times too slow, for no known reason, and Fe(CO)4 with H2, which changes spin, 20,000 times too fast. Its 20 activation energies are off by 7 kJ/mol (42%), which missed. In that order CCSD(T), which lacks that Ti case, is off by 6%, 16%, elevenfold, eightfold and 21%. Four more cases have no calculated rate. Nearly all the rates are of silanes and germanes, and none is of Mo, W, Ru, Rh or Ir, nor of an exchange between centres, a silylation, an addition to an oxo or a transfer of O."], "members": [{"member": "PtF6 + AlCl3 → PtClF5 + AlCl2F (PtF6 as a triplet) (PtClF5 as a triplet)", "note": "Its own record has doubts.", "ωB97M-V": -144.8, "PW6B95-D3(BJ)": -144.0, "PBE0-D3(BJ)": -111.8, "r²SCAN-D4": -89.0}, {"member": "PtF6 + BCl3 → PtClF5 + BCl2F (PtF6 as a triplet) (PtClF5 as a triplet)", "note": "Its own record has doubts.", "ωB97M-V": -76.3, "PW6B95-D3(BJ)": -52.9, "PBE0-D3(BJ)": -31.1, "r²SCAN-D4": 2.2}, {"member": "PtF6 + CH3C(O)OH → Pt(CH3C(O)O)F5 + HF (PtF6 as a triplet) (Pt(CH3C(O)O)F5 as a triplet)", "note": "Its own record has doubts.", "ωB97M-V": -22.0, "PW6B95-D3(BJ)": -2.7, "PBE0-D3(BJ)": 12.6, "r²SCAN-D4": 41.8}, {"member": "PtF6 + CH3CH2OH → Pt(CH3CH2O)F5 + HF (PtF6 as a triplet) (Pt(CH3CH2O)F5 as a triplet)", "note": "Its own record has doubts.", "ωB97M-V": -64.4, "PW6B95-D3(BJ)": -48.2, "PBE0-D3(BJ)": -32.0, "r²SCAN-D4": -5.5}, {"member": "PtF6 + CH3OH → Pt(CH3O)F5 + HF (PtF6 as a triplet) (Pt(CH3O)F5 as a triplet)", "note": "Its own record has doubts.", "ωB97M-V": -62.2, "PW6B95-D3(BJ)": -44.8, "PBE0-D3(BJ)": -28.7, "r²SCAN-D4": -1.6}, {"member": "PtF6 + H2O2 → Pt(OOH)F5 + HF (PtF6 as a triplet) (Pt(OOH)F5 as a triplet)", "note": "Its own record has doubts.", "ωB97M-V": -123.3, "PW6B95-D3(BJ)": -103.4, "PBE0-D3(BJ)": -90.4, "r²SCAN-D4": -54.9}, {"member": "PtF6 + HBr → PtBrF5 + HF (PtF6 as a triplet) (PtBrF5 as a triplet)", "note": "Its own record has doubts.", "ωB97M-V": -93.6, "PW6B95-D3(BJ)": -67.9, "PBE0-D3(BJ)": -51.1, "r²SCAN-D4": -8.4}, {"member": "PtF6 + HCOOH → Pt(HCOO)F5 + HF (PtF6 as a triplet) (Pt(HCOO)F5 as a triplet)", "note": "Its own record has doubts.", "ωB97M-V": -20.2, "PW6B95-D3(BJ)": 0.2, "PBE0-D3(BJ)": 14.8, "r²SCAN-D4": 48.9}, {"member": "PtF6 + HCl → PtClF5 + HF (PtF6 as a triplet) (PtClF5 as a triplet)", "note": "Its own record has doubts.", "ωB97M-V": -3.7, "PW6B95-D3(BJ)": -9.3, "PBE0-D3(BJ)": 5.4, "r²SCAN-D4": 44.1}, {"member": "PtF6 + HI → PtF5I + HF (PtF6 as a triplet) (PtF5I as a triplet)", "note": "Its own record has doubts.", "ωB97M-V": -200.9, "PW6B95-D3(BJ)": -169.2, "PBE0-D3(BJ)": -141.8, "r²SCAN-D4": -73.1}, {"member": "PtF6 + HN(CH3)2 → Pt(N(CH3)2)F5 + HF (PtF6 as a triplet)", "note": "Its own record has doubts.", "ωB97M-V": -136.9, "PW6B95-D3(BJ)": -118.8, "PBE0-D3(BJ)": -109.1, "r²SCAN-D4": -80.1}, {"member": "PtF6 + N2H4 → Pt(NH2NH)F5 + HF (PtF6 as a triplet) (Pt(NH2NH)F5 as a triplet)", "note": "Its own record has doubts.", "ωB97M-V": -201.2, "PW6B95-D3(BJ)": -191.2, "PBE0-D3(BJ)": -180.1, "r²SCAN-D4": -151.9}, {"member": "PtF6 + SiH2Cl2 → PtClF5 + SiH2ClF (PtF6 as a triplet) (PtClF5 as a triplet)", "note": "Its own record has doubts.", "ωB97M-V": -72.5, "PW6B95-D3(BJ)": -51.5, "PBE0-D3(BJ)": -27.3, "r²SCAN-D4": 4.8}, {"member": "PtF6 + SiH2I2 → PtF5I + SiH2FI (PtF6 as a triplet) (PtF5I as a triplet)", "note": "Its own record has doubts.", "ωB97M-V": -229.2, "PW6B95-D3(BJ)": -203.4, "PBE0-D3(BJ)": -167.0, "r²SCAN-D4": -131.9}, {"member": "PtF6 + TiCl4 → PtClF5 + TiCl3F (PtF6 as a triplet) (PtClF5 as a triplet)", "note": "Its own record has doubts.", "ωB97M-V": -64.4, "PW6B95-D3(BJ)": -57.7, "PBE0-D3(BJ)": -30.3, "r²SCAN-D4": 0.3}], "agreement": {"margin": 4.0, "all methods": {"on_each_member's_sign": {"agree": 8, "disagree": 4, "too_close_to_tell": 3}, "on_each_pair's_order": {"agree": 86, "disagree": 11, "too_close_to_tell": 8}}, "PW6B95-D3(BJ) against ωB97M-V": {"on_each_member's_sign": {"agree": 12, "disagree": 0, "too_close_to_tell": 3}, "on_each_pair's_order": {"agree": 94, "disagree": 4, "too_close_to_tell": 7}, "mean_difference": 16.7, "mean_absolute_difference_as_percent_of_the_mean_size": 17.3, "mean_absolute_difference_in_changes_between_members_as_percent_of_their_mean_size": 13.7}, "PBE0-D3(BJ) against ωB97M-V": {"on_each_member's_sign": {"agree": 12, "disagree": 2, "too_close_to_tell": 1}, "on_each_pair's_order": {"agree": 89, "disagree": 4, "too_close_to_tell": 12}, "mean_difference": 36.5, "mean_absolute_difference_as_percent_of_the_mean_size": 36.1, "mean_absolute_difference_in_changes_between_members_as_percent_of_their_mean_size": 18.2}, "r²SCAN-D4 against ωB97M-V": {"on_each_member's_sign": {"agree": 8, "disagree": 3, "too_close_to_tell": 4}, "on_each_pair's_order": {"agree": 87, "disagree": 8, "too_close_to_tell": 10}, "mean_difference": 70.8, "mean_absolute_difference_as_percent_of_the_mean_size": 70.0, "mean_absolute_difference_in_changes_between_members_as_percent_of_their_mean_size": 27.3}}}]}